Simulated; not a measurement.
{"formula": "Ra2SrReO6", "space_group": "R-3", "property": "effective masses", "method": {"name": "r²SCAN without spin–orbit coupling or phonons, as the bare bands' conductivity masses, averaged over each edge's carriers at 300 K", "program": "The DFT code and BoltzTraP2 26.3.1", "known_error": "Our tests don't cover masses that fail their checks, or that are from a gap under 0.1 eV."}, "notes": ["Carrier masses, by BoltzTraP2 on the DFT code's bands in r²SCAN without spin–orbit coupling, whose gap is 0.06 eV. They are averaged over the carriers in all of a band edge's valleys at 300 K, with one relaxation time. Below, k is in the reciprocal axes of the conventional cell. The figures in these notes are only a guide, and aren't given as values.", "The remaining notes are on the crystal's structure and ground state.", "Nearly all the compounds of Ra from which the hull is built are copies of like elements' compounds, so a missing competing phase is likelier than usual.", "The magnetic orders were compared without spin–orbit coupling, which is strong on Re, and can change which is lowest.", "r²SCAN can choose the wrong magnetic order, or give one to a crystal that really has none."], "caution": "Some of these results are doubtful; see the notes after them.", "values": {"electron_mass_mₑ": null, "hole_mass_mₑ": null}, "structure": {"cell": {"a": 6.146, "c": 14.893}, "sites": [["Ra", "6c", 0, 0, 0.2505], ["Sr", "3a", 0, 0, 0], ["Re", "3b", 0, 0, 0.5], ["O", "18f", 0.0379, 0.4932, 0.2401]], "relaxed_in": "r²SCAN", "starting_structure": "a guess, made by putting other elements into another crystal's structure, with its cell estimated from like compounds, by learned potentials and a fit to DFT's volumes"}, "ground_state": {"method": "r²SCAN", "program": "dft", "energy_above_hull_meV_per_atom": 0, "magnetic_order": "ferromagnetic", "kind_of_order_is_decided_in_this_method": false}, "notes_on_the_results": {"notes": ["Electrons, whose edge lies at a point near k = (0.15, 0.12, 0.03): 3.65 mₑ in the ab plane and 0.93 along c, with a harmonic mean of 1.85. Their density-of-states mass, that of one band with both spins which would hold as many carriers as all their valleys do, is 4.31 mₑ. At the edge's own wavevector, the next band of its spin lies 0.18 eV higher. Among the states within 0.1 eV of the edge, that vertical distance falls to zero. The other spin's edge lies about 0.04 eV higher.", "Holes, whose edge lies at a point near k = (0.48, 0, 0.21): 2.24 mₑ in the ab plane and 1.23 along c, with a harmonic mean of 1.76. Their density-of-states mass, that of one band with both spins which would hold as many carriers as all their valleys do, is 5.21 mₑ. At the edge's own wavevector, the next band of its spin lies 2.86 eV lower. Among the states within 0.1 eV of the edge, that vertical distance falls to about 2.68 eV. The other spin's edge lies about 2.65 eV lower.", "With a gap under 0.1 eV the masses are unsure, since a slight error in the levels could close it, or change a light mass greatly.", "The remaining notes are on the crystal's structure and ground state.", "The magnetic order is undecided, since the lowest states are too close to rank with confidence.", "The Re ions lie on a symmetry axis and, by a rough count from the net moment, may have their d level partly filled, and no run started from a Jahn–Teller distortion that alternates from ion to ion. So r²SCAN could have missed a gap that needs such a distortion, or an order of the orbitals or charges.", "Without a U, the gap in r²SCAN of a compound with moments on an open d shell can be several times too narrow."]}, "run_times": {"this_property": ["r²SCAN single point with band energies, 7 runs (10 atoms, 8×8×8 k-mesh, spin-polarised): from 17 s (bands at 2 k-points) to 80 s (bands at 320 k-points) on 16 vCPUs, summing to 6.5 min.", "BoltzTraP2, band interpolation and Boltzmann transport (10 atoms, 5 bands, 651 irreducible k-points): 41 s on 4 vCPUs (AMD EPYC).", "Together these used 1.8 vCPU-hours."]}}